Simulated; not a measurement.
{"formula": "Ti8PdAu3", "space_group": "P4/mmm", "property": "plasma frequency and Fermi velocity", "method": {"name": "r²SCAN", "program": "The DFT code and BoltzTraP2 26.3.1", "known_error": "In our tests on 28 metals, its plasma frequencies missed the measured ones by 13% in the median and were mostly too high, most of all in the magnets Fe and FeSn, at 1.7 and 2.6 times the measured."}, "notes": ["BoltzTraP2 interpolated the bands from 264 irreducible k-points. The sums over the Fermi surface are at 300 K, without spin–orbit coupling. The plasma frequency is Drude's, unscreened. All electrons are taken to have one mean free path λ, which isn't calculated. Correlations that make electrons heavier are left out."], "structure": {"cell": {"a": 3.04, "c": 21.735}, "sites": [["Ti", "2g", 0, 0, 0.16], ["Ti", "2g", 0, 0, 0.3308], ["Ti", "2h", 0.5, 0.5, 0.0776], ["Ti", "2h", 0.5, 0.5, 0.4146], ["Pd", "1a", 0, 0, 0], ["Au", "1b", 0, 0, 0.5], ["Au", "2h", 0.5, 0.5, 0.2452]], "relaxed_in": "r²SCAN", "starting_structure": "a guess, made by putting other elements into a structure that a learned potential had relaxed, and scaling its cell"}, "values": {"plasma_frequency_eV": 3.51, "rms_fermi_velocity_1e5_m_per_s": 3.79, "resistivity_times_mean_free_path_1e-16_ohm_m2": 17.1, "lowest_plasma_frequency_eV": 2.78, "highest_plasma_frequency_eV": 3.81, "resistivity_times_mean_free_path_along_best_axis_1e-16_ohm_m2": 14.3, "resistivity_times_mean_free_path_along_worst_axis_1e-16_ohm_m2": 27.4}, "ground_state": {"method": "r²SCAN", "program": "dft", "energy_above_hull_meV_per_atom": 51, "magnetic_order": "none"}, "notes_on_the_results": {"notes": ["The plasma frequency is 3.81 eV in the ab plane and 2.78 along c, with a root mean square of 3.51. On their own k-mesh, these sums have 0.55 states per eV and atom at the Fermi level.", "The resistivity times λ is 14.3 × 10⁻¹⁶ Ω m² in the ab plane and 27.4 along c, with a harmonic mean of 17.1."]}, "run_times": {"this_property": ["r²SCAN single point with band energies (12 atoms, 242 k-points, bands at 63 k-points): 61 s on 4 vCPUs (Intel Xeon).", "r²SCAN single point with band energies, 4 runs (12 atoms, 242 k-points): from 12 s (bands at 120 k-points) to 24 s (bands at 320 k-points) on 16 vCPUs, summing to 73 s.", "BoltzTraP2, band interpolation and Boltzmann transport, 3 runs (12 atoms, 9 bands): from 5 s (120 irreducible k-points) to 7 s (264 irreducible k-points) on 4 vCPUs, summing to 18 s.", "Together these used 25 vCPU-minutes."]}}